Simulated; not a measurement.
{"what_changes": "the co-reactant", "about": "These values are gathered from the members' own records, and the series may have further members that aren't given here. A pair of members is compared in the methods that have both. The methods disagree on it if two put it in opposite orders, each by more than any stated margin, and it's otherwise too close to tell if one is within that margin. Signs are counted likewise. A percentage is null where the mean size is within the margin. Agreement between methods doesn't show that they're right.", "quantities": [{"quantity": "the lowest temperature at which the film grows, limited or not, in K", "methods_and_checks": ["Our own mean-field simulations of thermal ALD on one face of the film, every 25 °C from 50 to 650 °C, with rate constants from plane-wave DFT: rev-vdW-DF2's structures and vibrations, and each functional's single points. The model has only the film's own surface and buries free carbon only where a quantity says so, so it can miss the decomposition that ends a real window. It assumes that by-products never return, so that an uphill cycle can run, that a dose of Si or B limits itself, and that just one layer of a compound film can react in a cycle, and mixes freely. It also assumes that H and a co-reactant's own species don't crowd the precursor's, though in DFT's layers they do. Many windows rest on that, so a note gives rev-vdW-DF2's value with shared crowding where it differs. Each cycle has its own list of steps, whose choice can change a carbon-bearing precursor's growth hundreds of times, and decide whether there is any. A full layer can jam, since a step's products need their whole size in it, which can give a false lack of growth. Growth can be very sensitive to those sizes: making one residue 7% smaller cut one cycle's a hundredfold, and giving fragments that differ only in H their own sizes, in place of one, moved some onsets by over 200 K, in several functionals alike. Growth counts as the film's where it's near its composition, the precursor doesn't go on depositing with its residues, and no one foreign solid stays favoured, with over one atom a nm² of its foreign elements on the face, through all the doses (in unlimited growth, the precursor's) of the last cycle, or of most of the last ones where they swing. One usually is after some dose, so a real film may be impure. Growth doesn't count as self-limited where a longer dose of the precursor, or of a co-reactant with Al or Zn, was found to raise the deposit steeply, to several layers. All four functionals put every checked deposition from a halide, a carbonyl or RuO4 too far uphill, by about half of its enthalpy's mean size, so a lack of growth, or etching, may be false even where they agree. This model missed our pass mark against published processes (70% of each outcome right, and temperatures within 50 K, better than guessing their median and 75% in order). So did an earlier version, whose cases guided its changes. It ran at its own doses, on flat faces, and is fitted to no case, but wasn't built blind to any. Growth counted, self-limited or not, at any temperature that the paper tried, unless one foreign solid stayed favoured. The figures are rev-vdW-DF2's. Its new cases are too few for a pass. Of 6 processes that grew the metal, it grew it in 3, but all of those are just old cases with one more dose. In 6 that grew an oxide or a nitride, it grew no metal, but nothing else either. For 7 precursors, its temperatures of decomposition were a mean 219 K from the published ones (42% of the absolute temperature; +162 K with its sign), or 120 K (23%; +40 K) if their carbon can become graphite, against 85 K for guessing their median. Many of the published ones are only upper bounds, and one is disputed. On the old cases, which are no test of the changes, it grew the metal in 19 of the 24 that did (RPBE in 4, and rev-vdW-DF2 in 2 if every adsorbate crowds every other), and wrongly in 3 of the 11 that didn't. It was off by 78 K (16%; +58 K) in 18 lowest reported temperatures of growth, against 47 K for guessing, and by 267 K (50%; +255 K) in 8 of decomposition, or 126 K (24%; +37 K) with graphite, against 86 K. Temperatures outside 50 to 650 °C count as those ends, and without graphite 9 of the 15 precursors didn't decompose below 650 °C. Most of the processes that grew the metal burn the ligands of Ru, Rh or Ir, and none confirms the model's growth from a chloride, or of a silicide or an aluminide. The model also missed our pass mark on published processes for Co, Cu, Ni, Pt, W and four nitrides, with no silicide or aluminide among them. They were listed beforehand, but the model was then changed after runs on closely related cycles, and a few weren't calculated. In rev-vdW-DF2 it grew the metal in 13 of 15 that did (7 if every adsorbate crowds every other, and 4 in RPBE), though two of those were only a Cu precursor's own decomposition. The count stayed at 13 until more of nitrogen's steps were added, which made it 14, but that came after these results had been seen, so the gain is no test. It grew the metal in just 2 of 12 more that had been set aside as poorer tests. It grew a conducting nitride in 2 of 10 that did, and only from 450 °C. Of 28 that gave an oxide, another nitride or nothing, it wrongly grew the conductor in 11 (4 with that crowding), and nothing in 14. With O₂ or O₃ as the only co-reactant, all 12 processes of Co, Cu, Ni and W really gave oxides, but it gave the metal in 7. It was off by a mean 122 K (23% of the absolute temperature; +89 K with its sign) in 11 lowest reported temperatures of growth, most of all on the nitrides, against 79 K for guessing their median. In 11 temperatures of decomposition, many only bounds and none on Cu or Ni, it was off by 264 K (51%; +264 K), or 135 K (26%; +84 K) with graphite, against 66 K. Those figures count as 650 °C the 2 that didn't grow below that, and the 7 that didn't decompose (1 with graphite)."], "members": [{"member": "CH3OH", "note": "None up to 923 K in rev-vdW-DF2, r²SCAN+rVV10, optB88-vdW and RPBE. The cycles already deposit from 523 K in rev-vdW-DF2 (solid C), 573 K in r²SCAN+rVV10 (solid C) and 498 K in optB88-vdW (solid C), and only the favouring of that solid keeps this from counting. How much of it would form wasn't calculated. As the precursor lands, a ligand already lets go of much of its hold on the metal, so its binding includes that, and its first barriers aren't those of the whole molecule. Whether a search finds such a form is partly chance, and can make similar precursors' binding differ by over 2 eV. The precursor's carbon has no sink in the model's main runs, so any that stays shuts the face, and limits the growth by assumption. A lack of deposition by the precursor alone, or a window's upper end, is therefore no sign that it's stable. In the other limit, if its carbon can also become graphite with no barrier, which may be too easy, the precursor alone first goes on depositing at 175 °C in rev-vdW-DF2."}, {"member": "H2", "note": "None up to 923 K in optB88-vdW. Perhaps lower in rev-vdW-DF2 and RPBE. With shared crowding, none. The cycles already deposit from 323 K in optB88-vdW (solid C), and only the favouring of that solid keeps this from counting. How much of it would form wasn't calculated. The model keeps such atoms on top, for another dose to remove, so a real film may be less pure, or that solid. As the precursor lands, a ligand already lets go of much of its hold on the metal, so its binding includes that, and its first barriers aren't those of the whole molecule. Whether a search finds such a form is partly chance, and can make similar precursors' binding differ by over 2 eV. The precursor's carbon has no sink in the model's main runs, so any that stays shuts the face, and limits the growth by assumption. A lack of deposition by the precursor alone, or a window's upper end, is therefore no sign that it's stable. In the other limit, if its carbon can also become graphite with no barrier, which may be too easy, the precursor alone first goes on depositing at 175 °C in rev-vdW-DF2.", "rev-vdW-DF2": 323.0, "r²SCAN+rVV10": 348.0, "RPBE": 323.0}, {"member": "H2O", "note": "Perhaps lower in r²SCAN+rVV10. With shared crowding, none. The cycles already deposit from 448 K in rev-vdW-DF2 (solid C), 448 K in optB88-vdW (solid C) and 473 K in RPBE (solid C), and only the favouring of that solid keeps this from counting. How much of it would form wasn't calculated. The model keeps such atoms on top, for another dose to remove, so a real film may be less pure, or that solid. As the precursor lands, a ligand already lets go of much of its hold on the metal, so its binding includes that, and its first barriers aren't those of the whole molecule. Whether a search finds such a form is partly chance, and can make similar precursors' binding differ by over 2 eV. The precursor's carbon has no sink in the model's main runs, so any that stays shuts the face, and limits the growth by assumption. A lack of deposition by the precursor alone, or a window's upper end, is therefore no sign that it's stable. In the other limit, if its carbon can also become graphite with no barrier, which may be too easy, the precursor alone first goes on depositing at 175 °C in rev-vdW-DF2. Only thresholds tell the two apart, so it may still rise in step with the dose. ", "rev-vdW-DF2": 498.0, "r²SCAN+rVV10": 323.0, "optB88-vdW": 498.0, "RPBE": 498.0}, {"member": "HCOOH", "note": "None up to 923 K in rev-vdW-DF2, r²SCAN+rVV10 and optB88-vdW. The cycles already deposit from 523 K in rev-vdW-DF2 (solid C), 548 K in r²SCAN+rVV10 (solid C), 473 K in optB88-vdW (solid C) and 748 K in RPBE (solid C), and only the favouring of that solid keeps this from counting. How much of it would form wasn't calculated. As the precursor lands, a ligand already lets go of much of its hold on the metal, so its binding includes that, and its first barriers aren't those of the whole molecule. Whether a search finds such a form is partly chance, and can make similar precursors' binding differ by over 2 eV. The precursor's carbon has no sink in the model's main runs, so any that stays shuts the face, and limits the growth by assumption. A lack of deposition by the precursor alone, or a window's upper end, is therefore no sign that it's stable. In the other limit, if its carbon can also become graphite with no barrier, which may be too easy, the precursor alone first goes on depositing at 175 °C in rev-vdW-DF2. At 525 °C in RPBE the cycles don't settle, but swing, and their mean is given. Such swings need the model's uniform layer, and may not be real.", "RPBE": 798.0}, {"member": "N2H4", "note": "None up to 923 K in rev-vdW-DF2, r²SCAN+rVV10 and optB88-vdW. The cycles already deposit from 323 K in rev-vdW-DF2 (solid C), 373 K in r²SCAN+rVV10 (solid C), 323 K in optB88-vdW (solid C) and 573 K in RPBE (solid C), and only the favouring of that solid keeps this from counting. How much of it would form wasn't calculated. As the precursor lands, a ligand already lets go of much of its hold on the metal, so its binding includes that, and its first barriers aren't those of the whole molecule. Whether a search finds such a form is partly chance, and can make similar precursors' binding differ by over 2 eV. The precursor's carbon has no sink in the model's main runs, so any that stays shuts the face, and limits the growth by assumption. A lack of deposition by the precursor alone, or a window's upper end, is therefore no sign that it's stable. In the other limit, if its carbon can also become graphite with no barrier, which may be too easy, the precursor alone first goes on depositing at 175 °C in rev-vdW-DF2.", "RPBE": 598.0}, {"member": "NH3", "note": "None up to 923 K in rev-vdW-DF2, r²SCAN+rVV10 and optB88-vdW. The cycles already deposit from 498 K in rev-vdW-DF2 (solid C), 473 K in r²SCAN+rVV10 (solid C), 473 K in optB88-vdW (solid C) and 698 K in RPBE (solid C), and only the favouring of that solid keeps this from counting. How much of it would form wasn't calculated. As the precursor lands, a ligand already lets go of much of its hold on the metal, so its binding includes that, and its first barriers aren't those of the whole molecule. Whether a search finds such a form is partly chance, and can make similar precursors' binding differ by over 2 eV. The precursor's carbon has no sink in the model's main runs, so any that stays shuts the face, and limits the growth by assumption. A lack of deposition by the precursor alone, or a window's upper end, is therefore no sign that it's stable. In the other limit, if its carbon can also become graphite with no barrier, which may be too easy, the precursor alone first goes on depositing at 175 °C in rev-vdW-DF2.", "RPBE": 748.0}, {"member": "O2", "note": "None up to 923 K in RPBE. With shared crowding, 498 K. The model keeps such atoms on top, for another dose to remove, so a real film may be less pure, or that solid. As the precursor lands, a ligand already lets go of much of its hold on the metal, so its binding includes that, and its first barriers aren't those of the whole molecule. Whether a search finds such a form is partly chance, and can make similar precursors' binding differ by over 2 eV. The precursor's carbon has no sink in the model's main runs, so any that stays shuts the face, and limits the growth by assumption. A lack of deposition by the precursor alone, or a window's upper end, is therefore no sign that it's stable. In the other limit, if its carbon can also become graphite with no barrier, which may be too easy, the precursor alone first goes on depositing at 175 °C in rev-vdW-DF2. IrO2 or IrO3 leaves as fast as its vapour pressure in the model allows at 325 to 650 °C in rev-vdW-DF2; 500 to 650 °C in r²SCAN+rVV10; 350 to 650 °C in optB88-vdW. That rate is an upper bound, and the pressure can be several powers of ten off, so any etching, onset or end of growth there is unsure. Up to 400 °C the film is etched as IrO3 in only some functionals (50 to 400 °C in RPBE), so that may be their error. At 50 °C that gas's vapour pressure is about 1e-21 Pa in rev-vdW-DF2, 1e-30 Pa in r²SCAN+rVV10, 1e-22 Pa in optB88-vdW and 1e2 Pa in RPBE.", "rev-vdW-DF2": 423.0, "r²SCAN+rVV10": 448.0, "optB88-vdW": 448.0}, {"member": "O2 and then H2", "note": "None up to 923 K in RPBE. Perhaps lower in rev-vdW-DF2, r²SCAN+rVV10 and optB88-vdW. With shared crowding, 473 K. At 175 °C rev-vdW-DF2 favours solid C after Ir(CH2CHCH2)(CO)3, by 1.33 eV an atom; and IrO2 after O2, by 0.53 eV an atom. The model keeps such atoms on top, for another dose to remove, so a real film may be less pure, or that solid. As the precursor lands, a ligand already lets go of much of its hold on the metal, so its binding includes that, and its first barriers aren't those of the whole molecule. Whether a search finds such a form is partly chance, and can make similar precursors' binding differ by over 2 eV. The precursor's carbon has no sink in the model's main runs, so any that stays shuts the face, and limits the growth by assumption. A lack of deposition by the precursor alone, or a window's upper end, is therefore no sign that it's stable. In the other limit, if its carbon can also become graphite with no barrier, which may be too easy, the precursor alone first goes on depositing at 175 °C in rev-vdW-DF2. IrO2 or IrO3 leaves as fast as its vapour pressure in the model allows at 325 to 650 °C in rev-vdW-DF2; 500 to 650 °C in r²SCAN+rVV10; 350 to 650 °C in optB88-vdW. That rate is an upper bound, and the pressure can be several powers of ten off, so any etching, onset or end of growth there is unsure. Such swings need the model's uniform layer, and may not be real. Up to 400 °C the film is etched as IrO3 in only some functionals (50 to 400 °C in RPBE), so that may be their error. At 50 °C that gas's vapour pressure is about 1e-21 Pa in rev-vdW-DF2, 1e-30 Pa in r²SCAN+rVV10, 1e-22 Pa in optB88-vdW and 1e2 Pa in RPBE.", "rev-vdW-DF2": 323.0, "r²SCAN+rVV10": 323.0, "optB88-vdW": 323.0}, {"member": "O3", "note": "None up to 923 K in RPBE. With shared crowding, 498 K. The model keeps such atoms on top, for another dose to remove, so a real film may be less pure, or that solid. As the precursor lands, a ligand already lets go of much of its hold on the metal, so its binding includes that, and its first barriers aren't those of the whole molecule. Whether a search finds such a form is partly chance, and can make similar precursors' binding differ by over 2 eV. The precursor's carbon has no sink in the model's main runs, so any that stays shuts the face, and limits the growth by assumption. A lack of deposition by the precursor alone, or a window's upper end, is therefore no sign that it's stable. In the other limit, if its carbon can also become graphite with no barrier, which may be too easy, the precursor alone first goes on depositing at 175 °C in rev-vdW-DF2. IrO2 or IrO3 leaves as fast as its vapour pressure in the model allows at 325 to 650 °C in rev-vdW-DF2; 500 to 650 °C in r²SCAN+rVV10; 350 to 650 °C in optB88-vdW. That rate is an upper bound, and the pressure can be several powers of ten off, so any etching, onset or end of growth there is unsure. Up to 400 °C the film is etched as IrO3 in only some functionals (50 to 400 °C in RPBE), so that may be their error. At 50 °C that gas's vapour pressure is about 1e-21 Pa in rev-vdW-DF2, 1e-30 Pa in r²SCAN+rVV10, 1e-22 Pa in optB88-vdW and 1e2 Pa in RPBE.", "rev-vdW-DF2": 423.0, "r²SCAN+rVV10": 448.0, "optB88-vdW": 448.0}, {"member": "O3 and then H2", "note": "None up to 923 K in RPBE. Perhaps lower in rev-vdW-DF2, r²SCAN+rVV10 and optB88-vdW. With shared crowding, 473 K. At 175 °C rev-vdW-DF2 favours solid C after Ir(CH2CHCH2)(CO)3, by 1.33 eV an atom; and IrO2 after O3, by 0.53 eV an atom. The model keeps such atoms on top, for another dose to remove, so a real film may be less pure, or that solid. As the precursor lands, a ligand already lets go of much of its hold on the metal, so its binding includes that, and its first barriers aren't those of the whole molecule. Whether a search finds such a form is partly chance, and can make similar precursors' binding differ by over 2 eV. The precursor's carbon has no sink in the model's main runs, so any that stays shuts the face, and limits the growth by assumption. A lack of deposition by the precursor alone, or a window's upper end, is therefore no sign that it's stable. In the other limit, if its carbon can also become graphite with no barrier, which may be too easy, the precursor alone first goes on depositing at 175 °C in rev-vdW-DF2. IrO2 or IrO3 leaves as fast as its vapour pressure in the model allows at 325 to 650 °C in rev-vdW-DF2; 500 to 650 °C in r²SCAN+rVV10; 350 to 650 °C in optB88-vdW. That rate is an upper bound, and the pressure can be several powers of ten off, so any etching, onset or end of growth there is unsure. Such swings need the model's uniform layer, and may not be real. Up to 400 °C the film is etched as IrO3 in only some functionals (50 to 400 °C in RPBE), so that may be their error. At 50 °C that gas's vapour pressure is about 1e-21 Pa in rev-vdW-DF2, 1e-30 Pa in r²SCAN+rVV10, 1e-22 Pa in optB88-vdW and 1e2 Pa in RPBE.", "rev-vdW-DF2": 323.0, "r²SCAN+rVV10": 323.0, "optB88-vdW": 323.0}], "agreement": {"all methods but RPBE": {"on_each_member's_sign": {"agree": 6, "disagree": 0}, "on_each_pair's_order": {"agree": 6, "disagree": 2, "too_close_to_tell": 7}}, "all methods": {"on_each_member's_sign": {"agree": 6, "disagree": 0}, "on_each_pair's_order": {"agree": 6, "disagree": 2, "too_close_to_tell": 7}}, "r²SCAN+rVV10 against rev-vdW-DF2": {"on_each_member's_sign": {"agree": 6, "disagree": 0}, "on_each_pair's_order": {"agree": 6, "disagree": 2, "too_close_to_tell": 7}, "mean_difference": -16.7, "mean_absolute_difference_as_percent_of_the_mean_size": 10.8, "mean_absolute_difference_in_changes_between_members_as_percent_of_their_mean_size": 86.3}, "optB88-vdW against rev-vdW-DF2": {"on_each_member's_sign": {"agree": 5, "disagree": 0}, "on_each_pair's_order": {"agree": 8, "disagree": 0, "too_close_to_tell": 2}, "mean_difference": 10.0, "mean_absolute_difference_as_percent_of_the_mean_size": 2.5, "mean_absolute_difference_in_changes_between_members_as_percent_of_their_mean_size": 16.7}, "RPBE against rev-vdW-DF2": {"on_each_member's_sign": {"agree": 2, "disagree": 0}, "on_each_pair's_order": {"agree": 1, "disagree": 0}, "mean_difference": 0.0, "mean_absolute_difference_as_percent_of_the_mean_size": 0.0, "mean_absolute_difference_in_changes_between_members_as_percent_of_their_mean_size": 0.0}}}, {"quantity": "the width of the film's window of self-limited growth up to 400 °C, in K (25 for each temperature in it)", "methods_and_checks": ["Our own mean-field simulations of thermal ALD on one face of the film, every 25 °C from 50 to 650 °C, with rate constants from plane-wave DFT: rev-vdW-DF2's structures and vibrations, and each functional's single points. The model has only the film's own surface and buries free carbon only where a quantity says so, so it can miss the decomposition that ends a real window. It assumes that by-products never return, so that an uphill cycle can run, that a dose of Si or B limits itself, and that just one layer of a compound film can react in a cycle, and mixes freely. It also assumes that H and a co-reactant's own species don't crowd the precursor's, though in DFT's layers they do. Many windows rest on that, so a note gives rev-vdW-DF2's value with shared crowding where it differs. Each cycle has its own list of steps, whose choice can change a carbon-bearing precursor's growth hundreds of times, and decide whether there is any. A full layer can jam, since a step's products need their whole size in it, which can give a false lack of growth. Growth can be very sensitive to those sizes: making one residue 7% smaller cut one cycle's a hundredfold, and giving fragments that differ only in H their own sizes, in place of one, moved some onsets by over 200 K, in several functionals alike. Growth counts as the film's where it's near its composition, the precursor doesn't go on depositing with its residues, and no one foreign solid stays favoured, with over one atom a nm² of its foreign elements on the face, through all the doses (in unlimited growth, the precursor's) of the last cycle, or of most of the last ones where they swing. One usually is after some dose, so a real film may be impure. Growth doesn't count as self-limited where a longer dose of the precursor, or of a co-reactant with Al or Zn, was found to raise the deposit steeply, to several layers. All four functionals put every checked deposition from a halide, a carbonyl or RuO4 too far uphill, by about half of its enthalpy's mean size, so a lack of growth, or etching, may be false even where they agree. This model missed our pass mark against published processes (70% of each outcome right, and temperatures within 50 K, better than guessing their median and 75% in order). So did an earlier version, whose cases guided its changes. It ran at its own doses, on flat faces, and is fitted to no case, but wasn't built blind to any. Growth counted, self-limited or not, at any temperature that the paper tried, unless one foreign solid stayed favoured. The figures are rev-vdW-DF2's. Its new cases are too few for a pass. Of 6 processes that grew the metal, it grew it in 3, but all of those are just old cases with one more dose. In 6 that grew an oxide or a nitride, it grew no metal, but nothing else either. For 7 precursors, its temperatures of decomposition were a mean 219 K from the published ones (42% of the absolute temperature; +162 K with its sign), or 120 K (23%; +40 K) if their carbon can become graphite, against 85 K for guessing their median. Many of the published ones are only upper bounds, and one is disputed. On the old cases, which are no test of the changes, it grew the metal in 19 of the 24 that did (RPBE in 4, and rev-vdW-DF2 in 2 if every adsorbate crowds every other), and wrongly in 3 of the 11 that didn't. It was off by 78 K (16%; +58 K) in 18 lowest reported temperatures of growth, against 47 K for guessing, and by 267 K (50%; +255 K) in 8 of decomposition, or 126 K (24%; +37 K) with graphite, against 86 K. Temperatures outside 50 to 650 °C count as those ends, and without graphite 9 of the 15 precursors didn't decompose below 650 °C. Most of the processes that grew the metal burn the ligands of Ru, Rh or Ir, and none confirms the model's growth from a chloride, or of a silicide or an aluminide. The model also missed our pass mark on published processes for Co, Cu, Ni, Pt, W and four nitrides, with no silicide or aluminide among them. They were listed beforehand, but the model was then changed after runs on closely related cycles, and a few weren't calculated. In rev-vdW-DF2 it grew the metal in 13 of 15 that did (7 if every adsorbate crowds every other, and 4 in RPBE), though two of those were only a Cu precursor's own decomposition. The count stayed at 13 until more of nitrogen's steps were added, which made it 14, but that came after these results had been seen, so the gain is no test. It grew the metal in just 2 of 12 more that had been set aside as poorer tests. It grew a conducting nitride in 2 of 10 that did, and only from 450 °C. Of 28 that gave an oxide, another nitride or nothing, it wrongly grew the conductor in 11 (4 with that crowding), and nothing in 14. With O₂ or O₃ as the only co-reactant, all 12 processes of Co, Cu, Ni and W really gave oxides, but it gave the metal in 7. It was off by a mean 122 K (23% of the absolute temperature; +89 K with its sign) in 11 lowest reported temperatures of growth, most of all on the nitrides, against 79 K for guessing their median. In 11 temperatures of decomposition, many only bounds and none on Cu or Ni, it was off by 264 K (51%; +264 K), or 135 K (26%; +84 K) with graphite, against 66 K. Those figures count as 650 °C the 2 that didn't grow below that, and the 7 that didn't decompose (1 with graphite)."], "members": [{"member": "CH3OH", "note": "As the precursor lands, a ligand already lets go of much of its hold on the metal, so its binding includes that, and its first barriers aren't those of the whole molecule. Whether a search finds such a form is partly chance, and can make similar precursors' binding differ by over 2 eV. The precursor's carbon has no sink in the model's main runs, so any that stays shuts the face, and limits the growth by assumption. A lack of deposition by the precursor alone, or a window's upper end, is therefore no sign that it's stable. In the other limit, if its carbon can also become graphite with no barrier, which may be too easy, the precursor alone first goes on depositing at 175 °C in rev-vdW-DF2.", "rev-vdW-DF2": 0.0, "r²SCAN+rVV10": 0.0, "optB88-vdW": 0.0, "RPBE": 0.0}, {"member": "H2", "note": "With shared crowding, 0 K. The precursor's own deposition leaves 25 K of rev-vdW-DF2's window if its carbon can also become graphite with no barrier. The model keeps such atoms on top, for another dose to remove, so a real film may be less pure, or that solid. As the precursor lands, a ligand already lets go of much of its hold on the metal, so its binding includes that, and its first barriers aren't those of the whole molecule. Whether a search finds such a form is partly chance, and can make similar precursors' binding differ by over 2 eV. The precursor's carbon has no sink in the model's main runs, so any that stays shuts the face, and limits the growth by assumption. A lack of deposition by the precursor alone, or a window's upper end, is therefore no sign that it's stable. In the other limit, if its carbon can also become graphite with no barrier, which may be too easy, the precursor alone first goes on depositing at 175 °C in rev-vdW-DF2.", "optB88-vdW": 0.0, "RPBE": 50.0}, {"member": "H2O", "note": "With shared crowding, 0 K. The precursor's own deposition leaves 0 K of rev-vdW-DF2's window if its carbon can also become graphite with no barrier. The model keeps such atoms on top, for another dose to remove, so a real film may be less pure, or that solid. As the precursor lands, a ligand already lets go of much of its hold on the metal, so its binding includes that, and its first barriers aren't those of the whole molecule. Whether a search finds such a form is partly chance, and can make similar precursors' binding differ by over 2 eV. The precursor's carbon has no sink in the model's main runs, so any that stays shuts the face, and limits the growth by assumption. A lack of deposition by the precursor alone, or a window's upper end, is therefore no sign that it's stable. In the other limit, if its carbon can also become graphite with no barrier, which may be too easy, the precursor alone first goes on depositing at 175 °C in rev-vdW-DF2. Only thresholds tell the two apart, so it may still rise in step with the dose. ", "RPBE": 200.0}, {"member": "HCOOH", "note": "As the precursor lands, a ligand already lets go of much of its hold on the metal, so its binding includes that, and its first barriers aren't those of the whole molecule. Whether a search finds such a form is partly chance, and can make similar precursors' binding differ by over 2 eV. The precursor's carbon has no sink in the model's main runs, so any that stays shuts the face, and limits the growth by assumption. A lack of deposition by the precursor alone, or a window's upper end, is therefore no sign that it's stable. In the other limit, if its carbon can also become graphite with no barrier, which may be too easy, the precursor alone first goes on depositing at 175 °C in rev-vdW-DF2. At 525 °C in RPBE the cycles don't settle, but swing, and their mean is given. Such swings need the model's uniform layer, and may not be real.", "rev-vdW-DF2": 0.0, "r²SCAN+rVV10": 0.0, "optB88-vdW": 0.0, "RPBE": 0.0}, {"member": "N2H4", "note": "As the precursor lands, a ligand already lets go of much of its hold on the metal, so its binding includes that, and its first barriers aren't those of the whole molecule. Whether a search finds such a form is partly chance, and can make similar precursors' binding differ by over 2 eV. The precursor's carbon has no sink in the model's main runs, so any that stays shuts the face, and limits the growth by assumption. A lack of deposition by the precursor alone, or a window's upper end, is therefore no sign that it's stable. In the other limit, if its carbon can also become graphite with no barrier, which may be too easy, the precursor alone first goes on depositing at 175 °C in rev-vdW-DF2.", "rev-vdW-DF2": 0.0, "r²SCAN+rVV10": 0.0, "optB88-vdW": 0.0}, {"member": "NH3", "note": "As the precursor lands, a ligand already lets go of much of its hold on the metal, so its binding includes that, and its first barriers aren't those of the whole molecule. Whether a search finds such a form is partly chance, and can make similar precursors' binding differ by over 2 eV. The precursor's carbon has no sink in the model's main runs, so any that stays shuts the face, and limits the growth by assumption. A lack of deposition by the precursor alone, or a window's upper end, is therefore no sign that it's stable. In the other limit, if its carbon can also become graphite with no barrier, which may be too easy, the precursor alone first goes on depositing at 175 °C in rev-vdW-DF2.", "rev-vdW-DF2": 0.0, "r²SCAN+rVV10": 0.0, "optB88-vdW": 0.0, "RPBE": 0.0}, {"member": "O2", "note": "With shared crowding, 75 K. The precursor's own deposition leaves 25 K of rev-vdW-DF2's window if its carbon can also become graphite with no barrier. The model keeps such atoms on top, for another dose to remove, so a real film may be less pure, or that solid. As the precursor lands, a ligand already lets go of much of its hold on the metal, so its binding includes that, and its first barriers aren't those of the whole molecule. Whether a search finds such a form is partly chance, and can make similar precursors' binding differ by over 2 eV. The precursor's carbon has no sink in the model's main runs, so any that stays shuts the face, and limits the growth by assumption. A lack of deposition by the precursor alone, or a window's upper end, is therefore no sign that it's stable. In the other limit, if its carbon can also become graphite with no barrier, which may be too easy, the precursor alone first goes on depositing at 175 °C in rev-vdW-DF2. IrO2 or IrO3 leaves as fast as its vapour pressure in the model allows at 325 to 650 °C in rev-vdW-DF2; 500 to 650 °C in r²SCAN+rVV10; 350 to 650 °C in optB88-vdW. That rate is an upper bound, and the pressure can be several powers of ten off, so any etching, onset or end of growth there is unsure. Up to 400 °C the film is etched as IrO3 in only some functionals (50 to 400 °C in RPBE), so that may be their error. At 50 °C that gas's vapour pressure is about 1e-21 Pa in rev-vdW-DF2, 1e-30 Pa in r²SCAN+rVV10, 1e-22 Pa in optB88-vdW and 1e2 Pa in RPBE.", "RPBE": 0.0}, {"member": "O2 and then H2", "note": "At 175 °C rev-vdW-DF2 favours solid C after Ir(CH2CHCH2)(CO)3, by 1.33 eV an atom; and IrO2 after O2, by 0.53 eV an atom. The model keeps such atoms on top, for another dose to remove, so a real film may be less pure, or that solid. As the precursor lands, a ligand already lets go of much of its hold on the metal, so its binding includes that, and its first barriers aren't those of the whole molecule. Whether a search finds such a form is partly chance, and can make similar precursors' binding differ by over 2 eV. The precursor's carbon has no sink in the model's main runs, so any that stays shuts the face, and limits the growth by assumption. A lack of deposition by the precursor alone, or a window's upper end, is therefore no sign that it's stable. In the other limit, if its carbon can also become graphite with no barrier, which may be too easy, the precursor alone first goes on depositing at 175 °C in rev-vdW-DF2. IrO2 or IrO3 leaves as fast as its vapour pressure in the model allows at 325 to 650 °C in rev-vdW-DF2; 500 to 650 °C in r²SCAN+rVV10; 350 to 650 °C in optB88-vdW. That rate is an upper bound, and the pressure can be several powers of ten off, so any etching, onset or end of growth there is unsure. Such swings need the model's uniform layer, and may not be real. Up to 400 °C the film is etched as IrO3 in only some functionals (50 to 400 °C in RPBE), so that may be their error. At 50 °C that gas's vapour pressure is about 1e-21 Pa in rev-vdW-DF2, 1e-30 Pa in r²SCAN+rVV10, 1e-22 Pa in optB88-vdW and 1e2 Pa in RPBE.", "RPBE": 0.0}, {"member": "O3", "note": "With shared crowding, 75 K. The precursor's own deposition leaves 25 K of rev-vdW-DF2's window if its carbon can also become graphite with no barrier. The model keeps such atoms on top, for another dose to remove, so a real film may be less pure, or that solid. As the precursor lands, a ligand already lets go of much of its hold on the metal, so its binding includes that, and its first barriers aren't those of the whole molecule. Whether a search finds such a form is partly chance, and can make similar precursors' binding differ by over 2 eV. The precursor's carbon has no sink in the model's main runs, so any that stays shuts the face, and limits the growth by assumption. A lack of deposition by the precursor alone, or a window's upper end, is therefore no sign that it's stable. In the other limit, if its carbon can also become graphite with no barrier, which may be too easy, the precursor alone first goes on depositing at 175 °C in rev-vdW-DF2. IrO2 or IrO3 leaves as fast as its vapour pressure in the model allows at 325 to 650 °C in rev-vdW-DF2; 500 to 650 °C in r²SCAN+rVV10; 350 to 650 °C in optB88-vdW. That rate is an upper bound, and the pressure can be several powers of ten off, so any etching, onset or end of growth there is unsure. Up to 400 °C the film is etched as IrO3 in only some functionals (50 to 400 °C in RPBE), so that may be their error. At 50 °C that gas's vapour pressure is about 1e-21 Pa in rev-vdW-DF2, 1e-30 Pa in r²SCAN+rVV10, 1e-22 Pa in optB88-vdW and 1e2 Pa in RPBE.", "RPBE": 0.0}, {"member": "O3 and then H2", "note": "At 175 °C rev-vdW-DF2 favours solid C after Ir(CH2CHCH2)(CO)3, by 1.33 eV an atom; and IrO2 after O3, by 0.53 eV an atom. The model keeps such atoms on top, for another dose to remove, so a real film may be less pure, or that solid. As the precursor lands, a ligand already lets go of much of its hold on the metal, so its binding includes that, and its first barriers aren't those of the whole molecule. Whether a search finds such a form is partly chance, and can make similar precursors' binding differ by over 2 eV. The precursor's carbon has no sink in the model's main runs, so any that stays shuts the face, and limits the growth by assumption. A lack of deposition by the precursor alone, or a window's upper end, is therefore no sign that it's stable. In the other limit, if its carbon can also become graphite with no barrier, which may be too easy, the precursor alone first goes on depositing at 175 °C in rev-vdW-DF2. IrO2 or IrO3 leaves as fast as its vapour pressure in the model allows at 325 to 650 °C in rev-vdW-DF2; 500 to 650 °C in r²SCAN+rVV10; 350 to 650 °C in optB88-vdW. That rate is an upper bound, and the pressure can be several powers of ten off, so any etching, onset or end of growth there is unsure. Such swings need the model's uniform layer, and may not be real. Up to 400 °C the film is etched as IrO3 in only some functionals (50 to 400 °C in RPBE), so that may be their error. At 50 °C that gas's vapour pressure is about 1e-21 Pa in rev-vdW-DF2, 1e-30 Pa in r²SCAN+rVV10, 1e-22 Pa in optB88-vdW and 1e2 Pa in RPBE.", "RPBE": 0.0}]}]}